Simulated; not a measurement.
{"series": "Adsorption of MoF6 on H-ended (100) faces", "what_changes": "the semiconductor", "about": "These values are gathered from the members' own records, and the series may have further members that aren't given here. A pair of members is compared in the methods that have both. The methods disagree on it if two put it in opposite orders, each by more than any stated margin, and it's otherwise too close to tell if one is within that margin. Signs are counted likewise. A percentage is null where the mean size is within the margin. Agreement between methods doesn't show that they're right.", "quantities": [{"quantity": "adsorption energy, in eV", "methods_and_checks": ["Plane-wave PAW DFT, with one adsorbate in a periodic slab's cell. A learned potential proposed the poses, r²SCAN+rVV10 relaxed the best, and the other functionals took its lowest structure, which they relaxed again on metals and left as it was elsewhere, so another form may be lower in them. Each value is for the lowest structure found in which the adsorbate stays whole, counted from the clean slab and the free adsorbate, and is negative for binding. A member that reacted in every start, or in effect in its lowest structure, is missing. Reactions weren't searched for and no barrier was calculated, so a member with no remark on a lower product may be only metastable too. Members can also differ in their cell, as each one's coverage shows, and unlike surfaces in their slab's thickness and in how fully they're ended."], "members": [{"member": "diamond(100)-(2×1), with one H on each dimer atom", "note": "1.0 per nm²; no bond to the surface; its class is unchecked against measurements; its own record has a doubt", "r²SCAN+rVV10": -0.56, "rev-vdW-DF2": -0.46, "RPBE-D3": -0.56, "HSE06-D3": -0.41}, {"member": "Si₀.₅Ge₀.₅(100)-(2×1), with one H on each dimer atom", "note": "0.8 per nm²; no bond to the surface; the search also met a lower product of a reaction, at -1.92 eV in r²SCAN+rVV10; its class is unchecked against measurements; its own record has a doubt", "r²SCAN+rVV10": -0.61, "rev-vdW-DF2": -0.59, "RPBE-D3": -0.66, "HSE06-D3": -0.59}], "agreement": {"margin": 0.05, "all methods": {"on_each_member's_sign": {"agree": 2, "disagree": 0}, "on_each_pair's_order": {"agree": 0, "disagree": 0, "too_close_to_tell": 1}}, "rev-vdW-DF2 against r²SCAN+rVV10": {"on_each_member's_sign": {"agree": 2, "disagree": 0}, "on_each_pair's_order": {"agree": 0, "disagree": 0, "too_close_to_tell": 1}, "mean_difference": 0.06, "mean_absolute_difference_as_percent_of_the_mean_size": 10.3, "mean_absolute_difference_in_changes_between_members_as_percent_of_their_mean_size": null}, "RPBE-D3 against r²SCAN+rVV10": {"on_each_member's_sign": {"agree": 2, "disagree": 0}, "on_each_pair's_order": {"agree": 0, "disagree": 0, "too_close_to_tell": 1}, "mean_difference": -0.025, "mean_absolute_difference_as_percent_of_the_mean_size": 4.3, "mean_absolute_difference_in_changes_between_members_as_percent_of_their_mean_size": null}, "HSE06-D3 against r²SCAN+rVV10": {"on_each_member's_sign": {"agree": 2, "disagree": 0}, "on_each_pair's_order": {"agree": 0, "disagree": 0, "too_close_to_tell": 1}, "mean_difference": 0.085, "mean_absolute_difference_as_percent_of_the_mean_size": 14.5, "mean_absolute_difference_in_changes_between_members_as_percent_of_their_mean_size": null}}}]}